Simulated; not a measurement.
{"series": "added X (8.2 per nm², or 1 for each (1×1) cell of the unreconstructed face), on bare CoSi₂(111), ending in a Si–Co–Si trilayer", "what_changes": "the halogen X", "about": "These values are gathered from the members' own records, and the series may have further members that aren't given here. A pair of members is compared in the methods that have both. The methods disagree on it if two put it in opposite orders, each by more than any stated margin, and it's otherwise too close to tell if one is within that margin. Signs are counted likewise. A percentage is null where the mean size is within the margin. Agreement between methods doesn't show that they're right.", "quantities": [{"quantity": "the mean energy of 1/2 X₂(g) → X(surface), in eV", "methods_and_checks": ["r²SCAN+rVV10, on the lowest structures that a search on learned potentials and DFT's relaxations found. A mean or a change counts from the starting surface. RPBE and rev-vdW-DF2 are single points on the r²SCAN+rVV10 structures and lattice, and of those only rev-vdW-DF2 has dispersion. The cell keeps the untreated lattice, so a modified layer can be strained. Energies have no zero-point, thermal or spin–orbit terms, and none is a barrier. These values haven't been checked against measurements."], "members": [{"member": "F", "note": "The added atoms lie on the surface, and break none of its back bonds.", "r²SCAN+rVV10": -4.45, "RPBE": -3.84, "rev-vdW-DF2": -4.11}, {"member": "Cl", "note": "The added atoms lie on the surface, and break none of its back bonds.", "r²SCAN+rVV10": -2.37, "RPBE": -1.7, "rev-vdW-DF2": -2.09}, {"member": "Br", "note": "The added atoms lie on the surface, and break none of its back bonds.", "r²SCAN+rVV10": -1.96, "RPBE": -1.21, "rev-vdW-DF2": -1.68}, {"member": "I", "note": "The added atoms lie on the surface, and break none of its back bonds.", "r²SCAN+rVV10": -1.44, "RPBE": -0.56, "rev-vdW-DF2": -1.2}], "agreement": {"margin": 0.03, "all methods": {"on_each_member's_sign": {"agree": 4, "disagree": 0}, "on_each_pair's_order": {"agree": 6, "disagree": 0}}, "RPBE against r²SCAN+rVV10": {"on_each_member's_sign": {"agree": 4, "disagree": 0}, "on_each_pair's_order": {"agree": 6, "disagree": 0}, "mean_difference": 0.728, "mean_absolute_difference_as_percent_of_the_mean_size": 28.5, "mean_absolute_difference_in_changes_between_members_as_percent_of_their_mean_size": 9.4}, "rev-vdW-DF2 against r²SCAN+rVV10": {"on_each_member's_sign": {"agree": 4, "disagree": 0}, "on_each_pair's_order": {"agree": 6, "disagree": 0}, "mean_difference": 0.285, "mean_absolute_difference_as_percent_of_the_mean_size": 11.2, "mean_absolute_difference_in_changes_between_members_as_percent_of_their_mean_size": 3.2}}}, {"quantity": "the change of the work function, in eV", "methods_and_checks": ["r²SCAN+rVV10, on the lowest structures that a search on learned potentials and DFT's relaxations found. A mean or a change counts from the starting surface. RPBE and rev-vdW-DF2 are single points on the r²SCAN+rVV10 structures and lattice, and of those only rev-vdW-DF2 has dispersion. The cell keeps the untreated lattice, so a modified layer can be strained. Energies have no zero-point, thermal or spin–orbit terms, and none is a barrier. These values haven't been checked against measurements."], "members": [{"member": "F", "r²SCAN+rVV10": 1.61, "RPBE": 1.57, "rev-vdW-DF2": 1.59}, {"member": "Cl", "r²SCAN+rVV10": 0.59, "RPBE": 0.6, "rev-vdW-DF2": 0.58}, {"member": "Br", "r²SCAN+rVV10": 0.24, "RPBE": 0.2, "rev-vdW-DF2": 0.21}, {"member": "I", "r²SCAN+rVV10": -1.25, "RPBE": -1.2, "rev-vdW-DF2": -1.12}], "agreement": {"margin": 0.03, "all methods": {"on_each_member's_sign": {"agree": 4, "disagree": 0}, "on_each_pair's_order": {"agree": 6, "disagree": 0}}, "RPBE against r²SCAN+rVV10": {"on_each_member's_sign": {"agree": 4, "disagree": 0}, "on_each_pair's_order": {"agree": 6, "disagree": 0}, "mean_difference": -0.005, "mean_absolute_difference_as_percent_of_the_mean_size": 3.8, "mean_absolute_difference_in_changes_between_members_as_percent_of_their_mean_size": 3.6}, "rev-vdW-DF2 against r²SCAN+rVV10": {"on_each_member's_sign": {"agree": 4, "disagree": 0}, "on_each_pair's_order": {"agree": 6, "disagree": 0}, "mean_difference": 0.0175, "mean_absolute_difference_as_percent_of_the_mean_size": 5.1, "mean_absolute_difference_in_changes_between_members_as_percent_of_their_mean_size": 5.5}}}, {"quantity": "the energy to take off CoX₃(g), in eV", "methods_and_checks": ["r²SCAN+rVV10. Each value is one local removal from the lowest structure that a search found, with ligands from within 5 Å. What stays behind was only relaxed, so a value is an upper bound, and can jump by several eV between members with the atom that was within reach and how well its hole heals. All the methods share those structures, so their agreement doesn't make such a jump a trend in etching. None has been checked against a measurement. RPBE and rev-vdW-DF2 are single points on the r²SCAN+rVV10 structures and lattice, and of those only rev-vdW-DF2 has dispersion. The cell keeps the untreated lattice, so a modified layer can be strained. Energies have no zero-point, thermal or spin–orbit terms, and none is a barrier."], "members": [{"member": "F", "note": "Bonds cut: 7 Co–Si and 3 Si–F. It had none of its 3 ligands, and took 3 from other atoms.", "r²SCAN+rVV10": 9.46, "RPBE": 7.99, "rev-vdW-DF2": 9.15}, {"member": "Cl", "note": "Bonds cut: 3 Si–Cl and 7 Co–Si. It had none of its 3 ligands, and took 3 from other atoms.", "r²SCAN+rVV10": 7.15, "RPBE": 5.31, "rev-vdW-DF2": 7.06}, {"member": "Br", "note": "Bonds cut: 3 Si–Br and 7 Co–Si. It had none of its 3 ligands, and took 3 from other atoms.", "r²SCAN+rVV10": 6.59, "RPBE": 4.18, "rev-vdW-DF2": 6.31}, {"member": "I", "note": "Bonds cut: 3 Si–I, 2 Co–I and 7 Co–Si. It had 1 of its 3 ligands, and took 2 from other atoms.", "r²SCAN+rVV10": 4.84, "RPBE": 1.63, "rev-vdW-DF2": 4.64}], "agreement": {"margin": 0.03, "all methods": {"on_each_member's_sign": {"agree": 4, "disagree": 0}, "on_each_pair's_order": {"agree": 6, "disagree": 0}}, "RPBE against r²SCAN+rVV10": {"on_each_member's_sign": {"agree": 4, "disagree": 0}, "on_each_pair's_order": {"agree": 6, "disagree": 0}, "mean_difference": -2.23, "mean_absolute_difference_as_percent_of_the_mean_size": 31.8, "mean_absolute_difference_in_changes_between_members_as_percent_of_their_mean_size": 40.2}, "rev-vdW-DF2 against r²SCAN+rVV10": {"on_each_member's_sign": {"agree": 4, "disagree": 0}, "on_each_pair's_order": {"agree": 6, "disagree": 0}, "mean_difference": -0.22, "mean_absolute_difference_as_percent_of_the_mean_size": 3.1, "mean_absolute_difference_in_changes_between_members_as_percent_of_their_mean_size": 5.1}}}, {"quantity": "the energy to take off SiX₄(g), in eV", "methods_and_checks": ["r²SCAN+rVV10. Each value is one local removal from the lowest structure that a search found, with ligands from within 5 Å. What stays behind was only relaxed, so a value is an upper bound, and can jump by several eV between members with the atom that was within reach and how well its hole heals. All the methods share those structures, so their agreement doesn't make such a jump a trend in etching. None has been checked against a measurement. RPBE and rev-vdW-DF2 are single points on the r²SCAN+rVV10 structures and lattice, and of those only rev-vdW-DF2 has dispersion. The cell keeps the untreated lattice, so a modified layer can be strained. Energies have no zero-point, thermal or spin–orbit terms, and none is a barrier."], "members": [{"member": "F", "note": "Bonds cut: 3 Si–Si, 3 Co–Si and 3 Si–F. It had 1 of its 4 ligands, and took 3 from other atoms.", "r²SCAN+rVV10": 2.67, "RPBE": 1.58, "rev-vdW-DF2": 2.3}, {"member": "Cl", "note": "Bonds cut: 3 Si–Si, 3 Co–Si and 3 Si–Cl. It had 1 of its 4 ligands, and took 3 from other atoms.", "r²SCAN+rVV10": 4.12, "RPBE": 1.96, "rev-vdW-DF2": 3.73}, {"member": "Br", "note": "Bonds cut: 3 Si–Si, 3 Co–Si and 3 Si–Br. It had 1 of its 4 ligands, and took 3 from other atoms.", "r²SCAN+rVV10": 4.24, "RPBE": 1.04, "rev-vdW-DF2": 3.46}, {"member": "I", "note": "Bonds cut: 1 Si–Si, 3 Co–Si, 3 Si–I and 4 Co–I. It had 1 of its 4 ligands, and took 3 from other atoms.", "r²SCAN+rVV10": 3.87, "RPBE": -0.33, "rev-vdW-DF2": 3.0}], "agreement": {"margin": 0.03, "all methods": {"on_each_member's_sign": {"agree": 3, "disagree": 1}, "on_each_pair's_order": {"agree": 3, "disagree": 3}}, "RPBE against r²SCAN+rVV10": {"on_each_member's_sign": {"agree": 3, "disagree": 1}, "on_each_pair's_order": {"agree": 3, "disagree": 3}, "mean_difference": -2.66, "mean_absolute_difference_as_percent_of_the_mean_size": 71.5, "mean_absolute_difference_in_changes_between_members_as_percent_of_their_mean_size": 209.1}, "rev-vdW-DF2 against r²SCAN+rVV10": {"on_each_member's_sign": {"agree": 4, "disagree": 0}, "on_each_pair's_order": {"agree": 5, "disagree": 1}, "mean_difference": -0.603, "mean_absolute_difference_as_percent_of_the_mean_size": 16.2, "mean_absolute_difference_in_changes_between_members_as_percent_of_their_mean_size": 38.1}}}]}